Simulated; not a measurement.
{"property": "energy of slip along a plane", "host": "AlN", "host_structure": "wurtzite", "slip": "slip by 1/3[-1 2 -1 0] on (1 0 -1 0)", "series": ["The slip by 1/3[-1 2 -1 0] on (1 0 -1 0) in wurtzite crystals", "Slip in wurtzite AlN"], "definition": "It's the generalised stacking-fault energy: the excess over the perfect crystal, for each unit of area, as the crystal above a plane slips on that below. Its highest value is the unstable fault energy, and isn't a dislocation's Peierls barrier. On the straight path the atoms and the cell relax only along the normal. Its second half mirrors its first. No atom relaxes along the vector, and the plane keeps its smallest cell, so a lower route may exist. Where the plane has unlike gaps between its layers of atoms, the curve is for one of them, which the structure shows.", "method": "r²SCAN, with plane waves and PAW, in a leaning periodic cell of 32 atoms with no vacuum, and one slip plane in its 22 Å. The learned potential PET-MAD mapped 121 shifts, up to 1.1 Å to either side of the straight path. It found no route over 4% lower, and r²SCAN's top fell by under 2% when it was shaken and freed sideways. The plane waves faded out smoothly about a cutoff of 510 eV, with Gaussian smearing of 0.05 eV, and energies are taken to zero width. It was relaxed on 9×6×1 (generalised) k-points, and its energy is on 15×9×1 (generalised). The DFT code's search for lower electronic states ran on each final structure, and included magnetic ones. HSE06, PBEsol and LDA repeated the highest points as single points on r²SCAN's structures, at 480, 480 and 480 eV. The structures were scaled by 1.002 for PBEsol and 0.994 for LDA, which brings the pure host to that functional's own volume. HSE06 took the coarser mesh, and its energies add r²SCAN's change from that to the finer one. There is no spin–orbit coupling, and no vibration or temperature. Neighbours are listed out to 2.30 Å, or to 1.22 times the nearest one's distance if that is more.", "known_errors": "The energy of slip hasn't been checked against measurements. Cells half as long again moved six curves' tops by 0.3% on average. A search on a wider grid, with about four times the points, found no lower unbroken path for any of 20 curves drawn at random.", "geometry_r2SCAN": {"vector_in_the_printed_cells_ang": [-3.107, 0.0, 0.0], "its_length_ang": 3.107, "gap_between_the_atomic_planes_ang": 1.794}, "straight_path": {"highest_energy_mJ_per_m2": {"r2SCAN": 2767, "HSE06": 2760, "PBEsol": 2468, "LDA": 2570}, "agreement": "The methods agree on the sign. They span 299, or 11% of their mean size.", "its_share_of_the_vector": 0.5, "steepest_slope_r2SCAN_GPa": 28.53, "curve_r2SCAN": {"share_of_the_vector": [0.083, 0.167, 0.25, 0.333, 0.417, 0.5], "energy_mJ_per_m2": [160, 618, 1289, 2011, 2564, 2767], "restoring_stress_GPa": [12.24, 22.56, 28.23, 26.06, 15.38, 0.0], "expansion_along_the_normal_ang": [0.01, 0.04, 0.08, 0.13, 0.17, 0.18], "gap_on_the_mesh_eV": [5.14, 5.02, 4.78, 4.56, 4.43, 4.37], "shortest_distance_across_the_plane_ang": ["Al–N 1.90", "Al–N 1.94", "Al–N 2.02", "Al–N 2.14", "N–Al 2.30", "Al–N 2.47"]}, "at_the_highest_point_r2SCAN": {"on_the_coarser_mesh_mJ_per_m2": 2767, "nearest_inequivalent_atoms": [{"element": "Al", "height_ang": -1.9, "neighbours_ang": "1 N at 1.887, 1 N at 1.900, 2 N at 1.933", "bader_charge_e": 2.49}, {"element": "Al", "height_ang": -0.96, "neighbours_ang": "1 N at 1.901, 2 N at 1.921", "bader_charge_e": 2.48}, {"element": "N", "height_ang": 0.87, "neighbours_ang": "1 Al at 1.901, 2 Al at 1.933", "bader_charge_e": -2.47}, {"element": "Al", "height_ang": 0.91, "neighbours_ang": "1 N at 1.901, 2 N at 1.921", "bader_charge_e": 2.48}, {"element": "Al", "height_ang": 1.85, "neighbours_ang": "1 N at 1.887, 1 N at 1.900, 2 N at 1.933", "bader_charge_e": 2.49}, {"element": "N", "height_ang": 1.88, "neighbours_ang": "1 Al at 1.878, 1 Al at 1.900, 2 Al at 1.921", "bader_charge_e": -2.49}], "cell_ang": [[3.107, 0.0, 0.0], [0.0, 4.979, 0.0], [-1.554, 0.0, 21.712]], "atoms_ang": ["Al 0.000 0.011 0.805", "N 0.000 3.090 0.803", "Al 1.554 2.501 1.700", "N 1.554 0.601 1.703", "Al 1.554 0.011 3.497", "N 1.554 3.090 3.493", "Al 0.000 2.501 4.390", "N 0.000 0.601 4.396", "Al 0.000 0.011 6.191", "N 0.000 3.090 6.181", "Al 1.554 2.501 7.079", "N 1.554 0.601 7.093", "Al 1.554 0.011 8.886", "N 1.554 3.090 8.863", "Al 0.000 2.501 9.827", "N 0.000 0.601 9.874", "Al 1.554 0.011 11.700", "N 1.554 3.090 11.653", "Al 0.000 2.501 12.641", "N 0.000 0.601 12.664", "Al 0.000 0.011 14.447", "N 0.000 3.090 14.433", "Al 1.554 2.501 15.336", "N 1.554 0.601 15.346", "Al 1.554 0.011 17.136", "N 1.554 3.090 17.130", "Al 0.000 2.501 18.029", "N 0.000 0.601 18.033", "Al 0.000 0.011 19.826", "N 0.000 3.090 19.824", "Al 1.554 2.501 20.721", "N 1.554 0.601 20.723"]}}, "perfect_crystal_r2SCAN": {"space_group": "P6_3mc (186)", "unstrained_cell_to_which_the_indices_refer": {"a_ang": 3.107, "b_ang": 3.107, "c_ang": 4.979, "alpha": 90.0, "beta": 90.0, "gamma": 120.0}, "bulk_modulus_at_fixed_shape_and_sites_GPa": 211, "unstrained_gap_eV": 4.91, "atoms": [{"element": "Al", "neighbours_ang": "3 N at 1.888, 1 N at 1.900", "bader_charge_e": 2.5}, {"element": "N", "neighbours_ang": "3 Al at 1.888, 1 Al at 1.900", "bader_charge_e": -2.5}]}, "run_times": ["r²SCAN relaxation of the perfect crystal, in the DFT code (4 atoms): 10 s on 8 vCPUs (AMD EPYC).", "a search of paths of slip on the learned potential PET-MAD (20 atoms): 26 s on 16 vCPUs (AMD EPYC).", "r²SCAN single points of the perfect crystal, in the DFT code (32 atoms): 58 s on 8 vCPUs (AMD EPYC).", "r²SCAN relaxations and single points along a slip, in the DFT code, 7 runs (32 atoms): 173 to 273 s each on 16 vCPUs (Intel Xeon).", "HSE06 single points on r²SCAN's structures, in the DFT code (32 atoms): 428 s on 16 vCPUs (Intel Xeon).", "PBEsol search for the perfect crystal's volume, in the DFT code (4 atoms): 4 s on 8 vCPUs (AMD EPYC).", "PBEsol single points on r²SCAN's structures, in the DFT code (32 atoms): 58 s on 16 vCPUs (Intel Xeon).", "LDA search for the perfect crystal's volume, in the DFT code (4 atoms): 4 s on 8 vCPUs (AMD EPYC).", "LDA single points on r²SCAN's structures, in the DFT code (32 atoms): 151 s on 16 vCPUs (Intel Xeon)."]}